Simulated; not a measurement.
{"series": "Local modes of Sc_Hf–H_i(0) across hosts", "what_changes": "the host", "about": "These values are gathered from the members' own records, and the series may have further members that aren't given here. A pair of members is compared in the methods that have both. The methods disagree on it if two put it in opposite orders, each by more than any stated margin, and it's otherwise too close to tell if one is within that margin. Signs are counted likewise. A percentage is null where the mean size is within the margin. Agreement between methods doesn't show that they're right.", "quantities": [{"quantity": "the harmonic wavenumber of the highest local vibrational mode of the defect's light atoms and their neighbours, in cm⁻¹", "methods_and_checks": ["Plane-wave PAW DFT in VASP, by finite displacements, in cells of 64 to 224 sites. Each method relaxes the defect itself, on one fixed lattice. A mode counts as local only outside the host's phonon bands, so a defect with none may still vibrate faster than one whose mode lies in a gap between them. Another method's value is for the mode that is highest in r²SCAN, though it may not be that method's own highest. It's r²SCAN's value times their ratio, which may be from a smaller cell or fewer k-points. A small v is a vacancy. For modes of H, r²SCAN passed a check against 43 measured lines, mostly stretches, in Si, Ge, III–V and II–VI compounds and oxides. Taking the anharmonic fundamental where one is given, it was 3.3% off on average and 12% at worst, and its changes between defects in one host were 15% off, with the right sign in all 61 that were over 3%. Ten of those stretches have only a harmonic value, which was 5% too high on average. With the same anharmonic shifts, HSE06 was about 4% off (mostly too high), PBEsol 6% (mostly too low) and RPBE 3%."], "members": [{"member": "Hf₀.₅Zr₀.₅O₂ in hafnia's polar orthorhombic form, with Hf and Zr in alternate (001) planes", "note": "In r²SCAN it lies 362% above the host's phonon bands. The light atom with the largest share is H (94%), which is nearest to O at 0.97 Å and Sc at 2.37 Å.", "r²SCAN": 3618.0, "HSE06": 3691.0, "PBEsol": 3424.0, "RPBE": 3530.0}, {"member": "monoclinic HfO₂", "note": "In r²SCAN it lies 309% above the host's phonon bands. The light atom with the largest share is H (94%), which is nearest to O at 0.98 Å and Sc at 2.24 Å.", "r²SCAN": 3351.0, "HSE06": 3425.0, "PBEsol": 3015.0, "RPBE": 3280.0}, {"member": "polar orthorhombic HfO₂", "note": "In r²SCAN it lies 360% above the host's phonon bands. The light atom with the largest share is H (94%), which is nearest to O at 0.97 Å and Sc at 2.37 Å.", "r²SCAN": 3621.0, "HSE06": 3694.0, "PBEsol": 3429.0, "RPBE": 3533.0}], "agreement": {"margin": 10.0, "all methods": {"on_each_member's_sign": {"agree": 3, "disagree": 0}, "on_each_pair's_order": {"agree": 2, "disagree": 0, "too_close_to_tell": 1}}, "HSE06 against r²SCAN": {"on_each_member's_sign": {"agree": 3, "disagree": 0}, "on_each_pair's_order": {"agree": 2, "disagree": 0, "too_close_to_tell": 1}, "mean_difference": 73.3, "mean_absolute_difference_as_percent_of_the_mean_size": 2.1, "mean_absolute_difference_in_changes_between_members_as_percent_of_their_mean_size": 0.4}, "PBEsol against r²SCAN": {"on_each_member's_sign": {"agree": 3, "disagree": 0}, "on_each_pair's_order": {"agree": 2, "disagree": 0, "too_close_to_tell": 1}, "mean_difference": -241.0, "mean_absolute_difference_as_percent_of_the_mean_size": 6.8, "mean_absolute_difference_in_changes_between_members_as_percent_of_their_mean_size": 53.3}, "RPBE against r²SCAN": {"on_each_member's_sign": {"agree": 3, "disagree": 0}, "on_each_pair's_order": {"agree": 2, "disagree": 0, "too_close_to_tell": 1}, "mean_difference": -82.3, "mean_absolute_difference_as_percent_of_the_mean_size": 2.3, "mean_absolute_difference_in_changes_between_members_as_percent_of_their_mean_size": 6.3}}}]}